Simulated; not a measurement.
{"series": "Wet etching by H₃O⁺ (hydrolysis), with no further water molecules: M(OH)₂(H₂O)–PH₂", "what_changes": "the element M", "about": "These values are gathered from the members' own records, and the series may have further members that aren't given here. A pair of members is compared in the methods that have both. The methods disagree on it if two put it in opposite orders, each by more than any stated margin, and it's otherwise too close to tell if one is within that margin. Signs are counted likewise. A percentage is null where the mean size is within the margin. Agreement between methods doesn't show that they're right.", "quantities": [{"quantity": "the free-energy barrier at 25 °C, in kJ/mol, as the largest rise from the separate reactants, their complex or an intermediate", "methods_and_checks": ["Each cluster is a free molecule, whose name gives the bond that breaks after a dash, or as atoms 1 and 2 of its SMILES, and one step's rate isn't a film's etch rate. The functionals' values are def2-TZVPD single points by PySCF 2.15.1, in SMD water unless another continuum is named, on B3LYP-D4's structures, which a learned potential proposed, and with B3LYP-D4's vibrations. Any CCSD(T) is Psi4 1.11's DLPNO, with MP2's correction to the basis limit and ωB97M-V's solvation. The separate reactants are the cluster alone, and the etchant with its waters, each at 1 mol/L but for water, which is pure. Every method's barrier is along the path whose top is the lowest found by ωB97M-V, though it may start from a minimum beside that path, and every method's highest free energy is on that same path, which needn't be the lowest by the other methods. These calculations missed their check against measurements. ωB97M-V's barriers are 13 kJ/mol (17%) off on average for molecules in water, and order 49 of 53 clearly different pairs rightly, but its differences are about as far off as the measured ones are large. Against films' etch rates it's 27 kJ/mol (30%) off for Si, Ge and their compounds, and 44 (54%) too low for metals' oxides. It orders only 24 of 35 clear pairs of films rightly, and wrongly makes nitride faster than silica in dilute HF, and Ge slower than Si in H₂O₂.", "A metal starts with at most four neighbours here, fewer than it has in many solids, and so may react far more easily than its film. Its levels include its uptake of water, which is taken to be fast, so they aren't like for like with a nonmetal's. It can take up only the case's own few waters, which it shares with any second metal, so it may still have too few.", "The continuum alone hydrates a small ion too weakly, so with few waters the separate reactants lie too high, by tens of kJ/mol where there are none, and the levels above them are too low. The barrier can still be much higher, with so little water to carry a proton or hydrate the group that leaves.", "Water's own path also runs in such a bath, so a barrier above water's doesn't mean that this etchant slows the step."], "members": [{"member": "Ga(OH)₂(H₂O)–PH₂", "note": "Hydrolysis.", "ωB97M-V": 84.6, "PBE0-D3(BJ)": 70.9, "r²SCAN-D4": 65.2, "LC-ωPBE-D3(BJ)": 68.6, "CCSD(T)": 86.3, "ωB97M-V in C-PCM": 79.6}, {"member": "In(OH)₂(H₂O)–PH₂", "note": "Hydrolysis.", "ωB97M-V": 117.0, "PBE0-D3(BJ)": 96.9, "r²SCAN-D4": 97.7, "LC-ωPBE-D3(BJ)": 98.0, "CCSD(T)": 117.5, "ωB97M-V in C-PCM": 121.2}], "agreement": {"margin": 4.0, "all methods": {"on_each_member's_sign": {"agree": 2, "disagree": 0}, "on_each_pair's_order": {"agree": 1, "disagree": 0}}, "PBE0-D3(BJ) against ωB97M-V": {"on_each_member's_sign": {"agree": 2, "disagree": 0}, "on_each_pair's_order": {"agree": 1, "disagree": 0}, "mean_difference": -16.9, "mean_absolute_difference_as_percent_of_the_mean_size": 16.8, "mean_absolute_difference_in_changes_between_members_as_percent_of_their_mean_size": 19.8}, "r²SCAN-D4 against ωB97M-V": {"on_each_member's_sign": {"agree": 2, "disagree": 0}, "on_each_pair's_order": {"agree": 1, "disagree": 0}, "mean_difference": -19.3, "mean_absolute_difference_as_percent_of_the_mean_size": 19.2, "mean_absolute_difference_in_changes_between_members_as_percent_of_their_mean_size": 0.3}, "LC-ωPBE-D3(BJ) against ωB97M-V": {"on_each_member's_sign": {"agree": 2, "disagree": 0}, "on_each_pair's_order": {"agree": 1, "disagree": 0}, "mean_difference": -17.5, "mean_absolute_difference_as_percent_of_the_mean_size": 17.4, "mean_absolute_difference_in_changes_between_members_as_percent_of_their_mean_size": 9.3}, "CCSD(T) against ωB97M-V": {"on_each_member's_sign": {"agree": 2, "disagree": 0}, "on_each_pair's_order": {"agree": 1, "disagree": 0}, "mean_difference": 1.1, "mean_absolute_difference_as_percent_of_the_mean_size": 1.1, "mean_absolute_difference_in_changes_between_members_as_percent_of_their_mean_size": 3.7}, "ωB97M-V in C-PCM against ωB97M-V": {"on_each_member's_sign": {"agree": 2, "disagree": 0}, "on_each_pair's_order": {"agree": 1, "disagree": 0}, "mean_difference": -0.4, "mean_absolute_difference_as_percent_of_the_mean_size": 4.6, "mean_absolute_difference_in_changes_between_members_as_percent_of_their_mean_size": 28.4}}}, {"quantity": "the path's highest free energy above the separate reactants at 25 °C, in kJ/mol", "methods_and_checks": ["Each cluster is a free molecule, whose name gives the bond that breaks after a dash, or as atoms 1 and 2 of its SMILES, and one step's rate isn't a film's etch rate. The functionals' values are def2-TZVPD single points by PySCF 2.15.1, in SMD water unless another continuum is named, on B3LYP-D4's structures, which a learned potential proposed, and with B3LYP-D4's vibrations. Any CCSD(T) is Psi4 1.11's DLPNO, with MP2's correction to the basis limit and ωB97M-V's solvation. The separate reactants are the cluster alone, and the etchant with its waters, each at 1 mol/L but for water, which is pure. Every method's barrier is along the path whose top is the lowest found by ωB97M-V, though it may start from a minimum beside that path, and every method's highest free energy is on that same path, which needn't be the lowest by the other methods. These calculations missed their check against measurements. ωB97M-V's barriers are 13 kJ/mol (17%) off on average for molecules in water, and order 49 of 53 clearly different pairs rightly, but its differences are about as far off as the measured ones are large. Against films' etch rates it's 27 kJ/mol (30%) off for Si, Ge and their compounds, and 44 (54%) too low for metals' oxides. It orders only 24 of 35 clear pairs of films rightly, and wrongly makes nitride faster than silica in dilute HF, and Ge slower than Si in H₂O₂.", "A metal starts with at most four neighbours here, fewer than it has in many solids, and so may react far more easily than its film. Its levels include its uptake of water, which is taken to be fast, so they aren't like for like with a nonmetal's. It can take up only the case's own few waters, which it shares with any second metal, so it may still have too few.", "The continuum alone hydrates a small ion too weakly, so with few waters the separate reactants lie too high, by tens of kJ/mol where there are none, and the levels above them are too low. The barrier can still be much higher, with so little water to carry a proton or hydrate the group that leaves.", "Water's own path also runs in such a bath, so a barrier above water's doesn't mean that this etchant slows the step."], "members": [{"member": "Ga(OH)₂(H₂O)–PH₂", "ωB97M-V": 21.8, "PBE0-D3(BJ)": 2.6, "r²SCAN-D4": 1.6, "LC-ωPBE-D3(BJ)": 7.0, "CCSD(T)": 25.9, "ωB97M-V in C-PCM": 0.0}, {"member": "In(OH)₂(H₂O)–PH₂", "ωB97M-V": 21.7, "PBE0-D3(BJ)": 2.3, "r²SCAN-D4": 1.8, "LC-ωPBE-D3(BJ)": 4.6, "CCSD(T)": 25.8, "ωB97M-V in C-PCM": 3.5}], "agreement": {"margin": 4.0, "all methods": {"on_each_member's_sign": {"agree": 0, "disagree": 0, "too_close_to_tell": 2}, "on_each_pair's_order": {"agree": 0, "disagree": 0, "too_close_to_tell": 1}}, "PBE0-D3(BJ) against ωB97M-V": {"on_each_member's_sign": {"agree": 0, "disagree": 0, "too_close_to_tell": 2}, "on_each_pair's_order": {"agree": 0, "disagree": 0, "too_close_to_tell": 1}, "mean_difference": -19.3, "mean_absolute_difference_as_percent_of_the_mean_size": 88.7, "mean_absolute_difference_in_changes_between_members_as_percent_of_their_mean_size": null}, "r²SCAN-D4 against ωB97M-V": {"on_each_member's_sign": {"agree": 0, "disagree": 0, "too_close_to_tell": 2}, "on_each_pair's_order": {"agree": 0, "disagree": 0, "too_close_to_tell": 1}, "mean_difference": -20.0, "mean_absolute_difference_as_percent_of_the_mean_size": 92.2, "mean_absolute_difference_in_changes_between_members_as_percent_of_their_mean_size": null}, "LC-ωPBE-D3(BJ) against ωB97M-V": {"on_each_member's_sign": {"agree": 2, "disagree": 0}, "on_each_pair's_order": {"agree": 0, "disagree": 0, "too_close_to_tell": 1}, "mean_difference": -16.0, "mean_absolute_difference_as_percent_of_the_mean_size": 73.3, "mean_absolute_difference_in_changes_between_members_as_percent_of_their_mean_size": null}, "CCSD(T) against ωB97M-V": {"on_each_member's_sign": {"agree": 2, "disagree": 0}, "on_each_pair's_order": {"agree": 0, "disagree": 0, "too_close_to_tell": 1}, "mean_difference": 4.1, "mean_absolute_difference_as_percent_of_the_mean_size": 18.9, "mean_absolute_difference_in_changes_between_members_as_percent_of_their_mean_size": null}, "ωB97M-V in C-PCM against ωB97M-V": {"on_each_member's_sign": {"agree": 0, "disagree": 0, "too_close_to_tell": 2}, "on_each_pair's_order": {"agree": 0, "disagree": 0, "too_close_to_tell": 1}, "mean_difference": -20.0, "mean_absolute_difference_as_percent_of_the_mean_size": 92.0, "mean_absolute_difference_in_changes_between_members_as_percent_of_their_mean_size": null}}}]}